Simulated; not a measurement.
{"property": "local vibrational modes of a defect", "host": "monoclinic ZrO₂", "formula": "ZrO2", "defect": "Li on a site of Zr", "symbol": "Li_Zr", "charge": "-3", "space_group_of_the_host": "P2_1/c", "series": ["Local modes of an atom on a site of Zr in monoclinic ZrO₂", "Local modes of Li_Zr in monoclinic ZrO₂, by charge", "Local modes of Li_Zr(-3) across hosts"], "method": "Every value is calculated by DFT, and not measured, in the plane-wave PAW program VASP 6.6.1, and is in the meta-GGA r²SCAN unless it's under another method's name. The cell has 72 sites, on the lattice of r²SCAN in our DFT code, with one mean-value k-point, a cutoff of 500 eV and the PAW files Li_sv_GW, O_GW_new and Zr_sv_GW. Its charge has a uniform background, and its forces no correction for that. Each run began with a rough one in PBEsol, from neutral atoms, whose mismatch in charge can set off a BRMIX warning there. The form and spin that it starts from were the lowest at this charge in HSE06, in a search of many sites, shapes and spins in our DFT code, in which this charge is stable for some Fermi levels. That leaves out states whose carrier spreads into the host's bands. Such a search misses a lower form in about 4% of cases. r²SCAN relaxed that start, and moved the light atom (Li#1) by ±0.02 Å along three axes. The other force constants began as the perfect supercell's in r²SCAN, with guessed springs for new bonds. Those that a local mode needs were then calculated, by further moves along it, until at least 95% of it lay along calculated moves. That analysis is by our own code. To compare methods, the screened hybrid HSE06 and the GGAs PBEsol and RPBE were each set to relax the defect in that cell, and to move one light atom there along its stiffest axis. All keep that one lattice. Each method's own would change its values. There is no dispersion term, spin–orbit coupling, temperature or zero-point expansion of the lattice.", "lab_check": "For modes of heavier atoms, r²SCAN passed a check against 45 measured lines in semiconductors, with none in an oxide. It found no mode for one. Its harmonic values of the rest were 2.0% off on average and 9% at worst, and its changes between defects in one host were 8% off, with the right sign in 269 of the 270 that were over 3%. HSE06 was about 2% off, and PBEsol and RPBE 3 to 4% too low. Over both H and heavier atoms, 45 isotope shifts were 4.6% off. Most of the measured lines were read in abstracts, reviews and tables, and no mode in a gap of the host's bands was among them.", "known_error": "In 95 defects in oxides, nitrides and other crystals with wide gaps, a cell of about twice this size changed local modes by 0.5% on average and 2.6% at most, but for one that relaxed otherwise. A 2×2×2 k-mesh changed those of about 120 defects by 0.2% on average and 3% at most. Harder PAW files at 950 eV changed 115 defects' modes by 0.5% on average and 7% at most. Moving every atom changed three defects' by at most 0.2%. A mode near a band's edge can count as local in one cell and not in another, and one can be missed if it's weakly localised, above all in a gap, or if it lies mostly on a displaced neighbour. Under 1,000 cm⁻¹ HSE06's values, which come from its forces, are now and then rough. ", "definitions": "A local mode here lies outside the perfect crystal's phonon bands (over 1% above their top, or in a gap and 2.5% clear of them), and has at least 30% of its kinetic energy on the light atoms and their neighbours. The defect's other atoms may have modes of their own, which are given apart, and only where they were calculated and lie over 2% above the bands. The point group is that of the atoms within about 3 Å of the defect, to 0.05 Å. Modes that it makes degenerate are given as one, at their mean, since the cell's shape and its k-points can split them, and can lower the point group too. Wavenumbers are harmonic unless they're called anharmonic, and are for each element's commonest isotope. Whether a mode shows in infrared absorption or Raman scattering isn't calculated. A light atom's force constants and own wavenumbers are with every other atom held, along its three principal axes, and aren't lines of a spectrum. Its quartiles are those of the wavenumbers among which its kinetic energy along that axis is shared once all atoms move. Inside the host's bands these are rough, since they rest mostly on the perfect crystal's force constants, and are no sharp lines. A small v is a vacancy.", "structure_in_r²SCAN": {"shape": "One Li lies on a 7-fold site of Zr, with 6 O at 1.95 to 2.51 Å.", "point_group": "C1", "atoms_Å": {"Li#1": "0.000 0.000 0.000", "O#2": "-1.604 -1.076 -0.236", "O#3": "-0.951 1.609 0.791", "O#4": "-0.546 0.702 -1.956", "O#5": "0.922 -1.504 1.563"}, "largest_force_left_eV/Å": 0.01}, "electrons_in_r²SCAN": {"net_spin_μB": 0, "least_gap_within_one_spin_at_the_k_point_eV": 4.3, "energies_of_other_net_spins_above_it_unrelaxed_eV": {"2 μB": 4.32}}, "top_of_the_host's_phonon_bands_in_r²SCAN": "806 cm⁻¹, from the force constants of a perfect cell of 144 sites. Those lack the long-range field of the longest longitudinal optical waves, which may lie higher, or in a gap. Without that field a gap among the optical bands can also close, and a mode in it then isn't listed.", "local_modes": "In r²SCAN none was found about Li#1, whose motion is shared among the host's own modes, or only weakly localised.", "light_atoms_in_r²SCAN": [{"atom": "Li#1", "neighbours_Å": {"O#2": 1.946, "O#3": 2.03, "O#4": 2.148, "O#5": 2.357}, "principal_axes": [{"axis": "-0.78 -0.55 -0.30", "force_constant_eV/Å²": 3.71, "own_wavenumber_cm⁻¹": 379, "quartiles_cm⁻¹": [350, 370, 400]}, {"axis": "-0.63 0.67 0.39", "force_constant_eV/Å²": 1.98, "own_wavenumber_cm⁻¹": 277, "quartiles_cm⁻¹": [210, 250, 290]}, {"axis": "0.01 -0.49 0.87", "force_constant_eV/Å²": 1.44, "own_wavenumber_cm⁻¹": 237, "quartiles_cm⁻¹": [160, 170, 260]}]}], "own_wavenumber_of_Li#1_along_its_stiffest_axis": {"by_method_cm⁻¹": {"r²SCAN": 379, "HSE06": 383, "PBEsol": 368, "RPBE": 367}, "methods'_range_as_%_of_their_mean": 4.2}, "bonds_by_method_Å": {"Li#1–O#2": {"r²SCAN": 1.946, "HSE06": 1.929, "PBEsol": 1.945, "RPBE": 1.96}}, "host_crystal": {"primitive_cell_Å": ["5.1534 0.0000 -0.0098", "0.0000 5.2249 0.0000", "-0.8617 0.0000 5.2606"], "supercell_matrices": {"72 sites": [[-1, 1, 1], [-1, -1, 1], [1, 0, 2]]}}, "run_times": ["r²SCAN relaxation, force constants and local modes, in VASP, in the small cell (72 atoms): 1,145 s on 16 vCPUs (Intel Xeon).", "HSE06 relaxation and displacements, in VASP, in the small cell (72 atoms): 2,930 s on 32 vCPUs (AMD EPYC).", "PBEsol relaxation and displacements, in VASP, in the small cell (72 atoms): 468 s on 16 vCPUs (AMD EPYC).", "RPBE relaxation and displacements, in VASP, in the small cell (72 atoms): 584 s on 16 vCPUs (Intel Xeon).", "r²SCAN single point at another spin, in VASP, in the small cell (72 atoms): 275 s on 16 vCPUs (AMD EPYC)."]}